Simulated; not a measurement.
{"material": "P2₁/c CaTiSiO₅(100) on P6₃/mmc K₃P(10-11)", "family": "junctions of semiconductors and insulators", "design": {"substrate": "K3P", "film": "CaTiSiO5", "fit": 1}, "method": "One abrupt interface between two stoichiometric slabs in vacuum, at 0 K, with the film strained to the substrate. Indices are on the axes of each space group's standard setting. Each crystal was relaxed beforehand in r²SCAN+rVV10 in VASP. The learned potential PET-MAD ranked its faces and endings, and with D3 chose the arrangement, and but for magnetic metals and some other magnets set the film's thinning and inner displacements and each slab's far face, which DFT holds as they are. r²SCAN+rVV10 in our DFT code (PAW, 480 eV, dipole correction) relaxed up to 6 Å on each side of the interface, and the same atoms of each slab alone, for up to three pairs of endings. The values are those of the pair with the highest work of separation less the cost of its two cuts, which is the potential's less what the bare slabs gain in DFT. Band edges are those of the unstrained bulk crystals in HSE06, plus any spin–orbit shift from r²SCAN in VASP, lined up by the atoms' potentials in each slab's middle, and followed to the interface along any field there.", "check_against_measurements": {"summary": "The valence offsets were compared with published measurements on 103 pairs, whatever face was measured, and the conduction offsets on 40, many of them derived from measured gaps. They were 0.91 and 0.93 eV off (root mean square). Half of the valence offsets were within 0.38 eV, but 19 missed by over 1 eV, and the worst by 3.9 eV. Sorted afterwards, those with a face that is said to be made neutral by a partly filled plane, or with a warning of a field, did no better than predicting no change, and those with a gap of over 6 eV were about 1.2 eV off. The work and the dipole are unchecked. About a fifth of the library was added after this comparison: most of its magnets, ordered alloys and semimetals, every crystal of over 24 atoms, and those with Pr, Nd or a noble gas.", "properties": {"valence offset": {"bar": "missed, with a mean error in a change of 0.92 eV, against a bar of 0.35 and 1.76 for predicting no change", "least_change_taken_as_resolved": "0.95 eV"}, "conduction offset": {"bar": "missed, with a mean error in a change of 0.70 eV, against a bar of 0.35 and 1.42 for predicting no change", "least_change_taken_as_resolved": "0.95 eV"}}}, "warnings": ["Only those faces of CaTiSiO₅ that have small cells were tried, so it may have one of lower energy.", "Nothing tests how far the two crystals would react in time, or whether this interface could be grown. Other faces, endings or oxygen contents can give very different values."], "caution": "Some of these results are doubtful; see the notes after them.", "substrate": {"formula": "K3P", "space_group": "P6_3/mmc", "lattice_lengths_A": [5.642, 5.642, 9.967], "face": "(10-11)", "cells_in_the_ending": 1, "outer_planes_before_relaxing": "K, K₂ at 0.7 Å, P at 1.5 Å, P at 2.2 Å", "on_the_relaxed_bare_face": "each element's outermost atom lies at a depth of 0.0 Å for K and 1.6 Å for P", "hse06_gap_eV": 0.87, "r2scan_rvv10_gap_without_spin_orbit_coupling_eV": 0.59, "spin_orbit_coupling_included": false, "bare_ionisation_energy_eV": 2.3, "bare_electron_affinity_eV": 1.42}, "film": {"formula": "CaTiSiO5", "space_group": "P2_1/c", "lattice_lengths_A": [6.542, 8.702, 7.012], "face": "(100)", "cells_in_the_ending": 1, "outer_planes_before_relaxing": "O₂, O₂ at 0.5 Å, Ca₂Ti₂Si₂O₂ at 1.1 Å, O₂ at 1.7 Å", "on_the_relaxed_bare_face": "each element's outermost atom lies at a depth of 0.0 Å for O, 0.7 Å for Ca, 0.9 Å for Si and 1.0 Å for Ti", "note": "The lattice lengths are the unstrained crystal's, and the bare levels the strained film's.", "hse06_gap_eV": 4.74, "r2scan_rvv10_gap_without_spin_orbit_coupling_eV": 3.5, "spin_orbit_coupling_included": false, "bare_ionisation_energy_eV": 8.19, "bare_electron_affinity_eV": 3.45}, "fit": "2 cells of CaTiSiO₅(100) on 2 of K₃P(10-11), with [011] along [1-210], in 125.2 Å² and 352 atoms; the film is strained by +3.3% and −0.6% in the plane and −0.8% along its normal", "values": {"valence_offset_eV": -3.8, "conduction_offset_eV": 0.07, "work_of_separation_J_per_m2": 0.63, "shortest_distance_across_A": 2.53, "interface_dipole_eV": 2.09, "alignment": "between types I and II, as the two conduction edges are nearly level"}, "standard_errors": {}, "definitions": {"valence_offset_eV": "The film's valence edge less the substrate's.", "conduction_offset_eV": "The film's conduction edge less the substrate's.", "work_of_separation_J_per_m2": "The energy to part the interface into two relaxed slabs, with the film still strained.", "shortest_distance_across_A": "The shortest distance between an atom of the substrate and one of the film.", "interface_dipole_eV": "How far joining raises the film's levels against the substrate's, from where a common vacuum level puts them."}, "search": ["the learned potential PET-MAD, with D3's dispersion, relaxed 32 placings of 2 pairs of endings, and has a work of separation of 0.80 J/m² for this one", "K₃P ends, before relaxing and in one cell of its face, in K, K₂ at 0.7 Å, P at 1.5 Å, P at 2.2 Å", "CaTiSiO₅ ends, before relaxing and in one cell of its face, in O₂, O₂ at 0.5 Å, Ca₂Ti₂Si₂O₂ at 1.1 Å, O₂ at 1.7 Å"], "other_endings": ["in the same DFT with CaTiSiO₅ ending in another arrangement of the same planes, which ranks 0.00 J/m² behind: valence offset −3.79 eV, conduction offset +0.07 eV, dipole +2.09 eV and work of separation 0.63 J/m², with a bare ionisation energy of 8.18 eV for CaTiSiO₅ and O–K nearest across (its joined cell's furthest atom, of K, moved 2.15 Å; less sure, for a rearranged joined cell)", "another pair of endings ties with the first, in this ranking or in the potential's alone, so its values could have come first"], "bonding": "shortest distance across 2.53 Å (O–K, the film's atom first); contacts within 1.17 times their covalent radii and 0.7 Å of both atoms' shortest: O–K 12.8 per nm² at 2.53–3.11 Å, Ca–P 0.8 per nm² at 2.95 Å, Si–K 3.2 per nm² at 3.33–3.53 Å, Ti–K 2.4 per nm² at 3.41–3.47 Å", "structure": {"cell_A": [[-11.284, 0.0, 0.0], [-2.821, -11.1, 0.0], [0.0, 0.0, 64.0]], "symbols": "K K K P P K K K K K K P P K K K K K K P P K K K K K K P P K K K K K K P P K K K K K K P P K K K K K K P P K K K K K K P P K K K K K K P P K K K K K K P P K K K K K K P P K K K K K K P P K K K O O O O Si Si Ti Ti Ca Ca O O O O O O O O O O O O Ca Ca Ti Ti Si Si O O O O O O O O Si Si Ti Ti Ca Ca O O O O O O O O O O O O Ca Ca Ti Ti Si Si O O O O O O O O Si Si Ti Ti Ca Ca O O O O O O O O O O O O Ca Ca Ti Ti Si Si O O O O O O O O Si Si Ti Ti Ca Ca O O O O O O O O O O O O Ca Ca Ti Ti Si Si O O O O O O O O Si Si Ti Ti Ca Ca O O O O O O O O O O O O Ca Ca Ti Ti Si Si O O O O O O O O Si Si Ti Ti Ca Ca O O O O O O O O O O O O Ca Ca Ti Ti Si Si O O O O O O O O Si Si Ti Ti Ca Ca O O O O O O O O O O O O Ca Ca Ti Ti Si Si O O O O O O O O Si Si Ti Ti Ca Ca O O O O O O O O O O O O Ca Ca Ti Ti Si Si O O O O", "substrate_atoms": 96, "positions_from_the_learned_potential_A": [[-5.65, -6.62, 7.23], [-8.47, -3.36, 7.58], [-8.46, -10.88, 7.65], [-5.65, -9.32, 8.83], [-5.65, -3.42, 9.22], [-8.46, -1.05, 10.11], [-8.47, -8.26, 9.94], [-5.64, -6.26, 10.84], [-8.46, -4.15, 11.42], [-5.64, -1.8, 12.13], [-5.64, -9.31, 12.25], [-8.46, -7.08, 12.94], [-8.46, -1.17, 13.67], [-8.46, -10.05, 14.39], [-5.64, -6.37, 14.4], [-8.46, -4.14, 15.13], [-5.64, -1.97, 15.88], [-5.64, -10.84, 16.6], [-8.46, -7.16, 16.61], [-5.64, -4.93, 17.33], [-8.46, -10.12, 18.06], [-5.64, -7.89, 18.78], [-8.46, -4.21, 18.79], [-5.64, -1.99, 19.51], [-5.64, -10.92, 20.26], [-8.46, -8.69, 20.98], [-5.64, -5.01, 20.99], [-8.46, -2.78, 21.72], [-5.64, -7.97, 22.45], [-8.46, -5.74, 23.17], [-5.64, -2.06, 23.18], [-5.64, -10.94, 23.9], [-8.46, -8.77, 24.65], [-5.64, -6.54, 25.37], [-8.46, -2.86, 25.38], [-5.64, -0.63, 26.1], [-8.46, -5.82, 26.83], [-5.24, -3.62, 27.67], [-5.59, -10.86, 27.64], [-8.5, -8.48, 28.56], [-5.28, -6.47, 29.1], [-8.39, -4.03, 29.42], [-5.61, -0.7, 29.4], [-5.83, -9.33, 30.55], [-5.54, -3.52, 31.03], [-8.08, -1.82, 32.11], [-8.83, -9.87, 32.07], [-6.88, -6.19, 32.22], [-11.29, -6.62, 7.23], [-2.82, -3.36, 7.58], [-2.82, -10.88, 7.65], [-11.29, -9.32, 8.83], [-11.29, -3.42, 9.22], [-2.82, -1.05, 10.11], [-2.83, -8.26, 9.94], [-11.28, -6.26, 10.84], [-2.82, -4.15, 11.42], [-11.28, -1.8, 12.13], [-11.29, -9.31, 12.25], [-2.82, -7.08, 12.94], [-2.82, -1.17, 13.67], [-2.82, -10.05, 14.39], [-11.28, -6.37, 14.4], [-2.82, -4.14, 15.13], [-11.28, -1.97, 15.88], [-11.28, -10.84, 16.6], [-2.82, -7.16, 16.61], [-11.28, -4.93, 17.33], [-2.82, -10.12, 18.06], [-11.28, -7.89, 18.78], [-2.82, -4.21, 18.79], [-11.28, -1.99, 19.51], [-11.28, -10.92, 20.26], [-2.82, -8.69, 20.98], [-11.28, -5.01, 20.99], [-2.82, -2.78, 21.72], [-11.28, -7.97, 22.45], [-2.82, -5.74, 23.17], [-11.28, -2.06, 23.18], [-11.28, -10.94, 23.9], [-2.82, -8.77, 24.65], [-11.28, -6.54, 25.37], [-2.82, -2.86, 25.38], [-11.28, -0.63, 26.1], [-2.82, -5.82, 26.83], [-11.77, -3.11, 28.18], [-11.4, -11.07, 27.7], [-2.82, -8.93, 28.38], [-11.52, -6.41, 28.87], [-2.57, -4.47, 31.87], [-11.24, -0.36, 31.2], [-11.52, -9.39, 30.45], [-10.85, -3.57, 31.38], [-3.36, -1.14, 32.1], [-2.96, -8.09, 32.14], [-10.52, -6.72, 32.15], [-5.29, -5.91, 56.77], [-8.48, -3.99, 56.76], [-1.51, -1.3, 56.31], [-6.74, -0.94, 56.36], [-3.99, -5.95, 55.84], [-8.72, -5.26, 55.82], [-5.07, -0.23, 55.75], [-2.63, -2.75, 55.75], [-6.19, -3.59, 56.05], [-6.2, -8.03, 56.06], [-1.24, -4.0, 56.25], [-4.23, -1.9, 56.26], [-6.03, -10.68, 55.21], [-3.76, -4.41, 55.26], [-8.61, -1.55, 54.7], [-7.5, -5.13, 54.7], [-5.53, -0.34, 53.96], [-2.44, -2.38, 53.95], [-6.82, -8.12, 53.56], [-5.92, -3.01, 53.52], [-8.69, -3.61, 52.86], [-5.54, -5.6, 52.83], [-3.72, -4.23, 52.89], [-6.26, -10.56, 52.86], [-9.22, -1.86, 52.92], [-7.08, -4.62, 52.91], [-5.93, -1.52, 52.85], [-1.19, -2.2, 52.86], [-8.27, -6.23, 52.28], [-7.39, -1.14, 52.24], [-4.7, -1.31, 51.79], [-1.64, -3.35, 51.79], [-6.78, -4.09, 51.01], [-5.62, -7.59, 51.01], [-6.03, -10.28, 50.51], [-4.09, -4.27, 50.54], [-5.57, -3.93, 49.92], [-10.24, -3.2, 49.91], [-2.26, -3.55, 49.91], [-4.39, -0.79, 49.91], [-7.8, -1.18, 49.9], [-8.04, -5.92, 49.93], [-2.81, -1.79, 49.9], [-8.77, -10.89, 49.92], [-11.72, -2.86, 49.28], [-5.55, -2.4, 49.32], [-5.95, -5.09, 48.82], [-9.02, -3.05, 48.82], [-2.89, -3.78, 48.03], [-4.05, -0.28, 48.03], [-8.4, -6.01, 47.57], [-7.52, -0.92, 47.53], [-6.02, -7.08, 46.95], [-7.12, -3.53, 46.94], [-5.28, -2.13, 46.95], [-0.81, -2.94, 46.93], [-6.58, -5.31, 46.94], [-8.69, -2.53, 46.94], [-3.27, -4.94, 46.93], [-2.84, -0.12, 46.94], [-9.86, -4.14, 46.35], [-4.75, -4.6, 46.31], [-2.05, -4.78, 45.84], [-3.22, -1.28, 45.84], [-8.37, -2.02, 45.06], [-7.2, -5.52, 45.06], [-11.84, -2.66, 44.56], [-5.67, -2.2, 44.59], [-7.15, -1.86, 43.97], [-7.59, -6.67, 43.96], [-3.84, -1.48, 43.96], [-1.74, -4.26, 43.97], [-5.15, -4.66, 43.95], [-9.62, -3.85, 43.98], [-7.22, -10.82, 43.96], [-3.3, -3.26, 43.97], [-2.02, -0.78, 43.34], [-7.13, -0.33, 43.38], [-7.53, -3.02, 42.87], [-6.37, -6.52, 42.87], [-4.47, -1.7, 42.08], [-1.4, -3.75, 42.08], [-9.98, -3.94, 41.62], [-4.87, -4.39, 41.58], [-7.6, -5.0, 41.0], [-8.7, -1.45, 40.99], [-6.86, -0.05, 41.0], [-2.39, -0.86, 40.98], [-8.16, -3.23, 40.99], [-6.04, -6.01, 40.99], [-4.85, -2.86, 40.98], [-7.24, -9.15, 40.99], [-7.22, -7.62, 40.4], [-6.33, -2.52, 40.36], [-3.63, -2.71, 39.89], [-7.62, -10.3, 39.89], [-5.74, -5.45, 39.07], [-8.76, -3.4, 39.07], [-2.14, -0.57, 38.59], [-7.27, -0.12, 38.62], [-4.48, -5.27, 38.07], [-9.21, -4.57, 38.04], [-8.27, -10.5, 38.04], [-3.33, -2.18, 38.03], [-6.68, -2.59, 38.04], [-6.97, -7.36, 38.1], [-1.75, -3.19, 37.99], [-4.89, -1.2, 38.04], [-6.41, -9.79, 37.33], [-4.51, -3.8, 37.36], [-4.86, -6.5, 36.98], [-7.99, -4.4, 36.9], [-8.86, -10.73, 36.17], [-3.0, -1.67, 36.17], [-7.24, -7.33, 35.66], [-6.53, -2.34, 35.52], [-9.12, -2.77, 34.59], [-6.2, -4.99, 34.68], [-4.34, -3.36, 34.94], [-6.89, -9.83, 35.01], [-5.34, -6.62, 35.24], [-7.78, -4.05, 35.13], [-6.41, -0.75, 35.03], [-1.8, -1.53, 35.06], [-8.87, -5.52, 34.51], [-3.72, -5.85, 34.54], [-5.24, -0.57, 33.94], [-2.15, -2.68, 33.99], [-9.52, -0.36, 56.77], [-4.25, -9.54, 56.76], [-8.56, -6.85, 56.31], [-2.5, -6.49, 56.36], [-8.22, -0.4, 55.84], [-4.49, -10.81, 55.82], [-12.13, -5.78, 55.75], [-9.68, -8.3, 55.75], [-13.24, -9.14, 56.05], [-10.43, -2.48, 56.06], [-8.29, -9.55, 56.25], [-11.29, -7.45, 56.26], [-10.26, -5.13, 55.21], [-10.81, -9.96, 55.26], [-4.38, -7.1, 54.7], [-3.27, -10.68, 54.7], [-12.58, -5.89, 53.96], [-9.49, -7.93, 53.95], [-11.05, -2.57, 53.56], [-12.97, -8.56, 53.52], [-4.46, -9.16, 52.86], [-9.77, -0.05, 52.83], [-10.77, -9.78, 52.89], [-10.49, -5.01, 52.86], [-4.99, -7.41, 52.92], [-2.85, -10.17, 52.91], [-12.98, -7.07, 52.85], [-8.25, -7.75, 52.86], [-1.22, -0.68, 52.28], [-3.16, -6.69, 52.24], [-11.76, -6.86, 51.79], [-8.69, -8.9, 51.79], [-2.55, -9.64, 51.01], [-9.85, -2.04, 51.01], [-10.26, -4.73, 50.51], [-11.14, -9.82, 50.54], [-12.62, -9.48, 49.92], [-6.01, -8.75, 49.91], [-9.31, -9.1, 49.91], [-11.44, -6.34, 49.91], [-3.57, -6.73, 49.9], [-0.99, -0.37, 49.93], [-9.87, -7.34, 49.9], [-1.71, -5.34, 49.92], [-7.49, -8.41, 49.28], [-12.6, -7.95, 49.32], [-13.0, -10.64, 48.82], [-4.79, -8.6, 48.82], [-9.94, -9.33, 48.03], [-11.1, -5.83, 48.03], [-1.35, -0.46, 47.57], [-3.29, -6.47, 47.53], [-10.25, -1.53, 46.95], [-2.89, -9.08, 46.94], [-12.34, -7.68, 46.95], [-7.86, -8.49, 46.93], [-13.63, -10.86, 46.94], [-4.46, -8.08, 46.94], [-10.32, -10.49, 46.93], [-9.89, -5.67, 46.94], [-5.63, -9.69, 46.35], [-11.81, -10.15, 46.31], [-9.11, -10.33, 45.84], [-10.27, -6.83, 45.84], [-4.14, -7.57, 45.06], [-2.97, -11.07, 45.06], [-7.61, -8.21, 44.56], [-12.72, -7.75, 44.59], [-2.92, -7.41, 43.97], [-0.54, -1.12, 43.96], [-10.9, -7.03, 43.96], [-8.8, -9.81, 43.97], [-12.2, -10.21, 43.95], [-5.39, -9.4, 43.98], [-11.45, -5.27, 43.96], [-10.35, -8.81, 43.97], [-9.07, -6.33, 43.34], [-2.9, -5.88, 43.38], [-3.3, -8.57, 42.87], [-10.6, -0.97, 42.87], [-11.52, -7.25, 42.08], [-8.45, -9.3, 42.08], [-5.75, -9.49, 41.62], [-11.92, -9.94, 41.58], [-3.37, -10.55, 41.0], [-4.47, -7.0, 40.99], [-2.63, -5.6, 41.0], [-9.44, -6.41, 40.98], [-3.93, -8.78, 40.99], [-10.27, -0.46, 40.99], [-11.9, -8.41, 40.98], [-11.47, -3.6, 40.99], [-11.45, -2.07, 40.4], [-2.1, -8.07, 40.36], [-10.69, -8.26, 39.89], [-11.85, -4.75, 39.89], [-12.81, -11.02, 39.07], [-4.57, -8.95, 39.07], [-9.18, -6.11, 38.57], [-3.01, -5.66, 38.62], [-11.57, -10.83, 38.05], [-4.98, -10.14, 38.05], [-12.41, -4.92, 37.95], [-10.37, -7.72, 38.04], [-2.48, -8.07, 38.04], [-11.22, -1.81, 38.08], [-8.78, -8.74, 38.03], [-11.91, -6.74, 38.03], [-10.65, -4.18, 37.39], [-11.56, -9.34, 37.37], [-9.15, -0.9, 36.91], [-3.73, -9.99, 36.95], [-1.71, -5.23, 36.12], [-10.0, -7.29, 36.15], [-11.51, -1.75, 35.57], [-2.31, -7.91, 35.54], [-4.88, -8.36, 34.64], [-13.26, -10.47, 34.58], [-11.24, -9.01, 35.02], [-11.29, -4.04, 34.29], [-9.64, -1.06, 35.16], [-3.52, -9.61, 35.18], [-2.18, -6.33, 35.0], [-8.78, -7.09, 35.08], [-4.72, -11.04, 34.56], [-7.93, -0.28, 34.51], [-12.46, -6.23, 33.76], [-9.06, -8.2, 33.95]], "relaxed_positions_A": [[-5.65, -6.62, 7.23], [-8.47, -3.36, 7.58], [-8.46, -10.88, 7.65], [-5.65, -9.32, 8.83], [-5.65, -3.42, 9.22], [-8.46, -1.05, 10.11], [-8.47, -8.26, 9.94], [-5.64, -6.26, 10.84], [-8.46, -4.15, 11.42], [-5.64, -1.8, 12.13], [-5.64, -9.31, 12.25], [-8.46, -7.08, 12.94], [-8.46, -1.17, 13.67], [-8.46, -10.05, 14.39], [-5.64, -6.37, 14.4], [-8.46, -4.14, 15.13], [-5.64, -1.97, 15.88], [-5.64, -10.84, 16.6], [-8.46, -7.16, 16.61], [-5.64, -4.93, 17.33], [-8.46, -10.12, 18.06], [-5.64, -7.89, 18.78], [-8.46, -4.21, 18.79], [-5.64, -1.99, 19.51], [-5.64, -10.92, 20.26], [-8.46, -8.69, 20.98], [-5.64, -5.01, 20.99], [-8.46, -2.78, 21.72], [-5.64, -7.97, 22.45], [-8.46, -5.74, 23.17], [-5.64, -2.06, 23.18], [-5.64, -10.94, 23.9], [-8.46, -8.77, 24.65], [-5.64, -6.54, 25.37], [-8.46, -2.86, 25.38], [-5.64, -0.63, 26.1], [-8.46, -5.82, 26.83], [-5.26, -3.6, 27.65], [-5.59, -10.83, 27.62], [-8.52, -8.51, 28.54], [-5.31, -6.44, 29.07], [-8.38, -3.98, 29.41], [-5.56, -0.68, 29.41], [-5.83, -9.3, 30.57], [-5.53, -3.52, 31.04], [-8.1, -1.81, 32.12], [-8.86, -9.91, 32.07], [-6.91, -6.2, 32.22], [-11.29, -6.62, 7.23], [-2.82, -3.36, 7.58], [-2.82, -10.88, 7.65], [-11.29, -9.32, 8.83], [-11.29, -3.42, 9.22], [-2.82, -1.05, 10.11], [-2.83, -8.26, 9.94], [-11.28, -6.26, 10.84], [-2.82, -4.15, 11.42], [-11.28, -1.8, 12.13], [-11.29, -9.31, 12.25], [-2.82, -7.08, 12.94], [-2.82, -1.17, 13.67], [-2.82, -10.05, 14.39], [-11.28, -6.37, 14.4], [-2.82, -4.14, 15.13], [-11.28, -1.97, 15.88], [-11.28, -10.84, 16.6], [-2.82, -7.16, 16.61], [-11.28, -4.93, 17.33], [-2.82, -10.12, 18.06], [-11.28, -7.89, 18.78], [-2.82, -4.21, 18.79], [-11.28, -1.99, 19.51], [-11.28, -10.92, 20.26], [-2.82, -8.69, 20.98], [-11.28, -5.01, 20.99], [-2.82, -2.78, 21.72], [-11.28, -7.97, 22.45], [-2.82, -5.74, 23.17], [-11.28, -2.06, 23.18], [-11.28, -10.94, 23.9], [-2.82, -8.77, 24.65], [-11.28, -6.54, 25.37], [-2.82, -2.86, 25.38], [-11.28, -0.63, 26.1], [-2.82, -5.82, 26.83], [-11.8, -3.13, 28.15], [-11.4, -11.06, 27.7], [-2.83, -8.93, 28.38], [-11.51, -6.38, 28.88], [-2.55, -4.48, 31.89], [-11.26, -0.32, 31.2], [-11.54, -9.35, 30.45], [-10.84, -3.56, 31.37], [-3.34, -1.13, 32.13], [-3.04, -8.04, 32.14], [-10.5, -6.72, 32.16], [-5.28, -5.92, 56.77], [-8.47, -4.0, 56.75], [-1.5, -1.32, 56.31], [-6.73, -0.95, 56.36], [-3.99, -5.97, 55.83], [-8.71, -5.28, 55.82], [-5.07, -0.25, 55.74], [-2.62, -2.76, 55.75], [-6.18, -3.61, 56.05], [-6.19, -8.05, 56.06], [-1.23, -4.01, 56.25], [-4.23, -1.92, 56.26], [-6.02, -10.7, 55.21], [-3.76, -4.43, 55.25], [-8.61, -1.57, 54.69], [-7.49, -5.14, 54.7], [-5.52, -0.36, 53.96], [-2.43, -2.4, 53.95], [-6.81, -8.14, 53.56], [-5.91, -3.03, 53.52], [-8.68, -3.63, 52.85], [-5.54, -5.62, 52.83], [-3.71, -4.24, 52.88], [-6.25, -10.57, 52.86], [-9.21, -1.88, 52.91], [-7.08, -4.64, 52.91], [-5.92, -1.54, 52.85], [-1.19, -2.22, 52.86], [-8.27, -6.25, 52.28], [-7.38, -1.15, 52.24], [-4.7, -1.32, 51.79], [-1.63, -3.37, 51.79], [-6.78, -4.11, 51.01], [-5.61, -7.61, 51.01], [-6.02, -10.3, 50.5], [-4.08, -4.29, 50.54], [-5.57, -3.95, 49.92], [-10.23, -3.21, 49.91], [-2.26, -3.57, 49.91], [-4.39, -0.8, 49.91], [-7.79, -1.2, 49.9], [-8.03, -5.94, 49.92], [-2.81, -1.81, 49.9], [-8.76, -10.91, 49.92], [-11.71, -2.87, 49.28], [-5.55, -2.42, 49.32], [-5.95, -5.11, 48.82], [-9.01, -3.07, 48.82], [-2.88, -3.79, 48.03], [-4.04, -0.29, 48.03], [-8.4, -6.03, 47.56], [-7.52, -0.94, 47.53], [-6.02, -7.09, 46.95], [-7.12, -3.55, 46.94], [-5.28, -2.14, 46.95], [-0.8, -2.95, 46.92], [-6.57, -5.32, 46.94], [-8.68, -2.55, 46.94], [-3.26, -4.95, 46.93], [-2.83, -0.14, 46.94], [-9.86, -4.16, 46.35], [-4.75, -4.61, 46.3], [-2.05, -4.8, 45.84], [-3.21, -1.29, 45.84], [-8.36, -2.03, 45.06], [-7.2, -5.53, 45.06], [-11.84, -2.67, 44.56], [-5.66, -2.21, 44.59], [-7.15, -1.88, 43.97], [-7.58, -6.69, 43.96], [-3.84, -1.49, 43.96], [-1.74, -4.28, 43.96], [-5.14, -4.67, 43.95], [-9.62, -3.86, 43.97], [-7.21, -10.83, 43.95], [-3.29, -3.28, 43.97], [-2.01, -0.8, 43.33], [-7.13, -0.34, 43.37], [-7.53, -3.03, 42.87], [-6.36, -6.54, 42.87], [-4.46, -1.72, 42.08], [-1.4, -3.77, 42.08], [-9.98, -3.95, 41.61], [-4.87, -4.41, 41.58], [-7.6, -5.02, 41.0], [-8.7, -1.47, 40.99], [-6.86, -0.07, 41.0], [-2.38, -0.88, 40.97], [-8.15, -3.25, 40.99], [-6.03, -6.02, 40.99], [-4.85, -2.88, 40.98], [-7.23, -9.16, 40.99], [-7.21, -7.63, 40.4], [-6.33, -2.54, 40.36], [-3.63, -2.73, 39.89], [-7.61, -10.32, 39.89], [-5.73, -5.48, 39.09], [-8.75, -3.43, 39.09], [-2.14, -0.58, 38.61], [-7.27, -0.13, 38.64], [-4.48, -5.3, 38.07], [-9.2, -4.58, 38.03], [-8.26, -10.51, 38.01], [-3.34, -2.2, 38.01], [-6.69, -2.59, 38.01], [-6.97, -7.36, 38.08], [-1.75, -3.2, 38.0], [-4.89, -1.21, 38.05], [-6.4, -9.8, 37.33], [-4.51, -3.82, 37.36], [-4.86, -6.52, 36.98], [-7.99, -4.4, 36.9], [-8.85, -10.75, 36.18], [-3.0, -1.7, 36.18], [-7.25, -7.36, 35.65], [-6.51, -2.34, 35.54], [-9.11, -2.79, 34.6], [-6.19, -5.01, 34.69], [-4.36, -3.38, 34.91], [-6.89, -9.83, 34.99], [-5.34, -6.61, 35.21], [-7.79, -4.05, 35.1], [-6.41, -0.76, 35.02], [-1.8, -1.55, 35.06], [-8.86, -5.55, 34.5], [-3.7, -5.85, 34.53], [-5.22, -0.57, 33.96], [-2.16, -2.71, 34.0], [-9.51, -0.37, 56.77], [-4.24, -9.56, 56.75], [-8.55, -6.87, 56.31], [-2.5, -6.5, 56.36], [-8.22, -0.42, 55.83], [-4.48, -10.83, 55.82], [-12.12, -5.8, 55.74], [-9.67, -8.31, 55.75], [-13.24, -9.16, 56.05], [-10.42, -2.5, 56.06], [-8.29, -9.56, 56.25], [-11.28, -7.47, 56.26], [-10.25, -5.15, 55.21], [-10.81, -9.98, 55.25], [-4.37, -7.12, 54.69], [-3.26, -10.69, 54.7], [-12.57, -5.91, 53.96], [-9.48, -7.95, 53.95], [-11.04, -2.59, 53.56], [-12.96, -8.58, 53.52], [-4.45, -9.18, 52.85], [-9.77, -0.07, 52.83], [-10.77, -9.79, 52.88], [-10.48, -5.02, 52.86], [-4.98, -7.43, 52.91], [-2.85, -10.19, 52.91], [-12.98, -7.09, 52.85], [-8.24, -7.77, 52.86], [-1.21, -0.7, 52.28], [-3.15, -6.7, 52.24], [-11.75, -6.88, 51.79], [-8.68, -8.92, 51.79], [-2.55, -9.66, 51.01], [-9.85, -2.06, 51.01], [-10.26, -4.75, 50.5], [-11.13, -9.84, 50.54], [-12.62, -9.5, 49.92], [-6.0, -8.76, 49.91], [-9.31, -9.12, 49.91], [-11.44, -6.35, 49.91], [-3.56, -6.75, 49.9], [-0.98, -0.39, 49.92], [-9.86, -7.36, 49.9], [-1.71, -5.36, 49.92], [-7.48, -8.42, 49.28], [-12.6, -7.97, 49.32], [-13.0, -10.66, 48.82], [-4.78, -8.62, 48.82], [-9.93, -9.34, 48.03], [-11.1, -5.84, 48.03], [-1.34, -0.48, 47.56], [-3.29, -6.49, 47.53], [-10.25, -1.54, 46.95], [-2.89, -9.1, 46.94], [-12.33, -7.69, 46.95], [-7.86, -8.5, 46.92], [-13.62, -10.87, 46.94], [-4.45, -8.1, 46.94], [-10.32, -10.5, 46.93], [-9.88, -5.69, 46.94], [-5.63, -9.71, 46.35], [-11.8, -10.16, 46.3], [-9.1, -10.35, 45.84], [-10.26, -6.84, 45.84], [-4.13, -7.58, 45.06], [-2.96, -11.08, 45.06], [-7.61, -8.22, 44.56], [-12.71, -7.76, 44.59], [-2.92, -7.43, 43.97], [-0.53, -1.14, 43.96], [-10.89, -7.04, 43.96], [-8.79, -9.83, 43.96], [-12.19, -10.22, 43.95], [-5.38, -9.41, 43.97], [-11.44, -5.28, 43.95], [-10.34, -8.83, 43.97], [-9.06, -6.35, 43.33], [-2.9, -5.89, 43.37], [-3.3, -8.58, 42.87], [-10.59, -0.99, 42.87], [-11.51, -7.27, 42.08], [-8.45, -9.32, 42.08], [-5.75, -9.5, 41.61], [-11.92, -9.96, 41.58], [-3.37, -10.57, 41.0], [-4.47, -7.02, 40.99], [-2.63, -5.62, 41.0], [-9.44, -6.43, 40.97], [-3.92, -8.8, 40.99], [-10.26, -0.47, 40.99], [-11.9, -8.43, 40.98], [-11.46, -3.61, 40.99], [-11.44, -2.08, 40.4], [-2.1, -8.09, 40.36], [-10.68, -8.28, 39.89], [-11.85, -4.77, 39.89], [-12.79, -11.04, 39.09], [-4.57, -8.98, 39.09], [-9.17, -6.12, 38.58], [-3.01, -5.67, 38.65], [-11.57, -10.85, 38.04], [-4.97, -10.15, 38.04], [-12.4, -4.92, 37.93], [-10.38, -7.73, 38.01], [-2.48, -8.07, 38.01], [-11.22, -1.82, 38.05], [-8.77, -8.75, 38.04], [-11.91, -6.76, 38.05], [-10.64, -4.19, 37.4], [-11.56, -9.36, 37.37], [-9.16, -0.91, 36.92], [-3.72, -9.98, 36.95], [-1.72, -5.25, 36.14], [-10.0, -7.31, 36.15], [-11.53, -1.77, 35.58], [-2.28, -7.91, 35.51], [-4.88, -8.37, 34.63], [-13.26, -10.5, 34.56], [-11.26, -9.03, 35.0], [-11.29, -4.02, 34.25], [-9.65, -1.06, 35.13], [-3.54, -9.62, 35.15], [-2.17, -6.33, 34.99], [-8.78, -7.11, 35.07], [-4.73, -11.06, 34.56], [-7.92, -0.29, 34.51], [-12.43, -6.19, 33.76], [-9.08, -8.24, 33.96]], "largest_force_eV_per_A": 0.054}, "notes_on_the_results": {"warnings": ["The joined cell has rearranged, moving an atom of K in K₃P by 2.2 Å, and another search could end elsewhere."]}, "run_times": ["structure search with the learned potential PET-MAD and D3 (352 atoms): 1,981 s on 16 vCPUs (AMD EPYC).", "r²SCAN+rVV10 potentials and edges of a bulk crystal in our DFT code, 2 runs (8 to 32 atoms): 7 to 12 s each on 16 vCPUs (AMD EPYC).", "HSE06 band edges of a bulk crystal in our DFT code (8 atoms): 8 s on 16 vCPUs (AMD EPYC).", "HSE06 band edges of a bulk crystal in our DFT code (32 atoms): 13 s on 60 vCPUs (AMD EPYC).", "r²SCAN+rVV10 relaxation of a slab in our DFT code, 4 runs (256 to 352 atoms): 280 to 4,035 s each on 16 vCPUs (Intel Xeon).", "r²SCAN+rVV10 single point of a slab in our DFT code, 4 runs (256 to 352 atoms): 179 to 1,084 s each on 16 vCPUs (Intel Xeon).", "r²SCAN+rVV10 relaxation of a slab in our DFT code (96 atoms): 325 s on 16 vCPUs (Intel Xeon).", "r²SCAN+rVV10 single point of a slab in our DFT code (96 atoms): 204 s on 16 vCPUs (Intel Xeon).", "a step, with no result as it stopped with an error: 725 s on 16 vCPUs (Intel Xeon)."]}